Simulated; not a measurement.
{"formula": "La2Ni9Si", "space_group": "Cmmm", "property": "plasma frequency and Fermi velocity", "method": {"name": "r²SCAN", "program": "The DFT code and BoltzTraP2 26.3.1", "known_error": "In our tests on 28 metals, its plasma frequencies missed the measured ones by 13% in the median and were mostly too high, most of all in the magnets Fe and FeSn, at 1.7 and 2.6 times the measured."}, "notes": ["BoltzTraP2 interpolated the bands from 1449 irreducible k-points. The sums over the Fermi surface are at 300 K, without spin–orbit coupling. The plasma frequency is Drude's, unscreened. All electrons are taken to have one mean free path λ, which isn't calculated. Correlations that make electrons heavier are left out.", "These are the figures of the magnetic order that is given, and can change much with that order."], "caution": "The crystal's structure or ground state is in some doubt; see the notes after the results.", "values": {"plasma_frequency_eV": 2.67, "rms_fermi_velocity_1e5_m_per_s": 2.34, "resistivity_times_mean_free_path_1e-16_ohm_m2": 18.7, "lowest_plasma_frequency_eV": 2.55, "highest_plasma_frequency_eV": 2.83, "resistivity_times_mean_free_path_along_best_axis_1e-16_ohm_m2": 16.2, "resistivity_times_mean_free_path_along_worst_axis_1e-16_ohm_m2": 20.6, "spin_polarisation_of_current_percent": 12}, "structure": {"cell": {"a": 5.088, "b": 8.367, "c": 7.898}, "sites": [["La", "4k", 0, 0, 0.2407], ["Ni", "2b", 0.5, 0, 0], ["Ni", "4e", 0.25, 0.25, 0], ["Ni", "4f", 0.25, 0.25, 0.5], ["Ni", "8n", 0, 0.339, 0.2517], ["Si", "2c", 0.5, 0, 0.5]], "relaxed_in": "r²SCAN", "starting_structure": "a guess, made by putting other elements into another crystal's structure, and relaxing or resizing it with learned potentials"}, "ground_state": {"method": "r²SCAN", "program": "dft", "energy_above_hull_meV_per_atom": 2, "magnetic_order": "ferromagnetic"}, "notes_on_the_results": {"notes": ["The plasma frequency is 2.83 eV along a, 2.63 along b and 2.55 along c, with a root mean square of 2.67.", "The resistivity times λ is 16.2 × 10⁻¹⁶ Ω m² along a, 19.9 along c and 20.6 along b, with a harmonic mean of 18.7.", "The mean plasma frequency is 2.00 eV for the majority spin and 1.77 eV for the minority spin, which add in squares. In these sums the two spins have 0.18 and 0.52 states per eV and atom, with root-mean-square velocities of 3.49 and 1.79 × 10⁵ m/s. With one relaxation time, the current's spin polarisation is 12%, in favour of the majority spin.", "The remaining notes are on the crystal's structure and ground state.", "DFT often gives a metal weak moments that the real one lacks, so this one's may not be real."]}, "run_times": {"this_property": ["r²SCAN single point with band energies, 11 runs (12 atoms, 600 k-points, spin-polarised): from 26 s (bands at 93 k-points) to 53 s (bands at 320 k-points) on 16 vCPUs (AMD EPYC), summing to 7.6 min.", "BoltzTraP2, band interpolation and Boltzmann transport, 4 runs (12 atoms, 20 bands): from 6 s (93 irreducible k-points) to 15 s (1,449 irreducible k-points) on 4 vCPUs, summing to 35 s.", "Together these used 2.1 vCPU-hours."]}}